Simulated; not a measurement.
{"material": "amorphous Si₄₇La₃₆Y₁₇ oxide", "family": "silicate, aluminate and oxynitride glasses", "design": {"Al": 0, "Mg": 0, "Sr": 0, "La": 36, "Y": 17, "Sc": 0, "Ta": 0, "Ti": 0, "nitrogen": 0}, "nominal_atomic_percent": {"Si": 17.18, "La": 13.16, "Y": 6.22, "O": 63.44}, "method": "One small cell of this glass, which a learned potential quenched from the melt. r²SCAN in the DFT code relaxed the atoms without spin, in a cell whose volume the potential had set, and HSE06 was run on the result. A gap lies between a cell's highest filled and lowest empty levels at Γ, so tail and defect states count. The formation energy is from the elements' crystals and O₂ and N₂ molecules, with no correction. The quench is many orders of magnitude faster than any real melt's, and the glass has no hydrogen or pores, so a deposited film may be denser or lighter. This composition may crystallise or unmix when it is really melted.", "check_against_measurements": "None of these values has been checked against measurements.", "atoms_in_the_cell": {"La": 11, "O": 52, "Si": 14, "Y": 5}, "shows_crystalline_order": false, "formation_energy_ev_per_atom": -3.39, "r2scan_gap_ev": 4.627, "hse06_gap_ev": 5.701, "relaxation": {"converged": true, "steps": 9, "energy_change_ev": -0.125, "largest_force_left_ev_per_angstrom": 0.053}, "structure_from_the_learned_potential": {"cubic_cell_side_angstrom": 10.579, "positions_angstrom": {"La": [[2.016, 2.12, 8.53], [6.193, 6.269, 9.915], [7.413, 0.986, 4.88], [7.149, 9.991, 1.232], [1.073, 0.906, 1.179], [8.86, 3.493, 10.376], [6.383, 7.939, 6.227], [3.226, 5.793, 6.749], [10.084, 7.53, 0.38], [9.817, 8.978, 4.24], [8.754, 10.068, 8.291]], "O": [[1.414, 9.059, 1.505], [3.524, 7.791, 2.646], [7.164, 7.284, 1.437], [8.351, 1.904, 8.178], [3.9, 6.57, 9.071], [8.639, 6.358, 9.255], [4.901, 8.932, 10.501], [3.172, 5.537, 4.156], [5.439, 5.72, 6.507], [4.002, 1.337, 7.166], [6.686, 4.087, 9.426], [4.965, 10.267, 4.688], [0.101, 6.361, 7.547], [1.561, 0.448, 6.53], [8.347, 3.104, 5.825], [4.096, 2.596, 9.954], [5.661, 2.888, 6.202], [8.437, 10.475, 3.054], [0.112, 4.607, 3.653], [10.118, 7.117, 2.805], [2.906, 3.487, 6.053], [2.639, 2.794, 1.708], [5.624, 6.295, 3.478], [8.967, 9.617, 0.056], [2.22, 0.258, 9.946], [0.981, 1.769, 4.215], [6.719, 8.294, 8.675], [9.395, 4.238, 8.028], [9.949, 8.617, 6.569], [9.648, 0.494, 5.554], [5.555, 1.052, 2.496], [3.223, 10.476, 2.644], [4.385, 9.28, 7.956], [7.471, 8.034, 4.041], [0.17, 2.206, 10.155], [1.716, 9.059, 4.217], [3.88, 1.963, 4.348], [2.07, 8.032, 7.175], [0.137, 2.467, 6.779], [8.093, 5.578, 3.375], [1.702, 6.778, 10.366], [8.149, 6.088, 6.561], [3.54, 4.979, 0.512], [4.129, 7.714, 5.209], [7.399, 2.056, 1.062], [0.36, 8.698, 8.957], [6.341, 0.234, 9.312], [6.856, 3.026, 3.583], [9.599, 5.153, 1.248], [7.263, 10.029, 6.559], [2.244, 4.578, 8.772], [5.205, 3.525, 1.636]], "Si": [[9.703, 5.535, 2.826], [4.12, 2.415, 5.958], [4.078, 6.821, 3.846], [6.335, 2.519, 2.17], [4.372, 0.615, 3.537], [7.107, 6.872, 2.994], [0.486, 7.958, 7.514], [0.481, 1.26, 5.647], [9.173, 2.877, 7.158], [2.747, 5.668, 9.842], [9.138, 5.848, 7.796], [5.557, 9.395, 9.078], [3.833, 3.386, 0.764], [2.424, 8.997, 2.774]], "Y": [[3.207, 9.67, 6.107], [5.869, 2.268, 8.561], [2.032, 3.656, 3.779], [6.872, 4.58, 5.262], [2.695, 8.756, 9.659]]}}, "structure_relaxed_by_dft": {"cubic_cell_side_angstrom": 10.579, "positions_angstrom": {"La": [[1.984, 2.128, 8.505], [6.146, 6.241, 9.897], [7.446, 1.028, 4.866], [7.187, 9.956, 1.281], [1.019, 0.858, 1.111], [8.84, 3.526, 10.356], [6.374, 7.986, 6.217], [3.216, 5.808, 6.742], [10.071, 7.474, 0.379], [9.826, 8.982, 4.272], [8.78, 10.111, 8.285]], "O": [[1.502, 9.028, 1.457], [3.582, 7.803, 2.659], [7.166, 7.265, 1.452], [8.312, 1.937, 8.116], [3.868, 6.578, 9.054], [8.626, 6.302, 9.289], [4.908, 8.896, 10.477], [3.214, 5.512, 4.11], [5.428, 5.728, 6.588], [3.983, 1.319, 7.124], [6.639, 4.063, 9.442], [4.95, 10.224, 4.706], [0.087, 6.383, 7.583], [1.518, 0.446, 6.537], [8.364, 3.164, 5.776], [4.058, 2.565, 9.919], [5.658, 2.887, 6.196], [8.521, 10.496, 3.071], [0.139, 4.644, 3.686], [10.103, 7.137, 2.795], [2.925, 3.492, 6.025], [2.581, 2.802, 1.654], [5.661, 6.317, 3.556], [8.987, 9.603, 0.095], [2.195, 0.249, 9.907], [0.972, 1.777, 4.222], [6.741, 8.285, 8.668], [9.38, 4.249, 8.014], [9.94, 8.636, 6.605], [9.626, 0.517, 5.591], [5.639, 1.018, 2.571], [3.27, 10.488, 2.602], [4.413, 9.276, 7.945], [7.477, 8.105, 4.015], [0.116, 2.157, 10.104], [1.752, 9.099, 4.187], [3.89, 1.94, 4.336], [2.051, 8.054, 7.221], [0.121, 2.498, 6.773], [8.117, 5.612, 3.441], [1.693, 6.733, 10.378], [8.13, 6.123, 6.576], [3.583, 4.958, 0.463], [4.094, 7.687, 5.247], [7.422, 2.065, 1.07], [0.323, 8.703, 8.994], [6.361, 0.21, 9.326], [6.847, 3.085, 3.564], [9.579, 5.116, 1.293], [7.279, 10.037, 6.533], [2.231, 4.56, 8.761], [5.169, 3.448, 1.614]], "Si": [[9.714, 5.55, 2.855], [4.126, 2.411, 5.938], [4.095, 6.825, 3.863], [6.345, 2.511, 2.173], [4.4, 0.586, 3.547], [7.135, 6.891, 3.018], [0.469, 7.973, 7.556], [0.455, 1.282, 5.655], [9.156, 2.915, 7.122], [2.741, 5.651, 9.825], [9.126, 5.859, 7.805], [5.577, 9.376, 9.079], [3.81, 3.355, 0.73], [2.476, 9.009, 2.753]], "Y": [[3.176, 9.681, 6.121], [5.857, 2.246, 8.557], [2.035, 3.636, 3.756], [6.84, 4.625, 5.276], [2.708, 8.723, 9.693]]}}, "run_times": ["a learned potential's quench at 7 K/ps in LAMMPS, 4 melts to a run, 4 runs (402 atoms): 3,534 to 3,935 s each on 4 vCPUs (AMD EPYC).", "a learned potential's quench of 6 small cells in LAMMPS (82 atoms): 274 s on 4 vCPUs (AMD EPYC).", "r²SCAN relaxation, 6 runs (82 atoms): 65 to 102 s each on 16 vCPUs (Intel Xeon).", "r²SCAN single point, 6 runs (82 atoms): 9 to 16 s each on 16 vCPUs (Intel Xeon).", "HSE06 single point, 6 runs (82 atoms): 19 to 41 s each on 16 vCPUs (Intel Xeon)."]}